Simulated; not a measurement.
{"formula": "Ti2AgAl3", "space_group": "R-3m", "property": "plasma frequency and Fermi velocity", "method": {"name": "r²SCAN", "program": "The DFT code and BoltzTraP2 26.3.1", "known_error": "In our tests on 28 metals, its plasma frequencies missed the measured ones by 13% in the median and were mostly too high, most of all in the magnets Fe and FeSn, at 1.7 and 2.6 times the measured."}, "notes": ["BoltzTraP2 interpolated the bands from 1652 irreducible k-points. The sums over the Fermi surface are at 300 K, without spin–orbit coupling. The plasma frequency is Drude's, unscreened. All electrons are taken to have one mean free path λ, which isn't calculated. Correlations that make electrons heavier are left out.", "These are the figures of the magnetic order that is given, and can change much with that order.", "The remaining notes are on the crystal's structure and ground state.", "r²SCAN can give a metal moments that are too large, or that the real one lacks, and can choose the wrong order."], "values": {"plasma_frequency_eV": 3.24, "rms_fermi_velocity_1e5_m_per_s": 4.09, "resistivity_times_mean_free_path_1e-16_ohm_m2": 19.9, "lowest_plasma_frequency_eV": 3.08, "highest_plasma_frequency_eV": 3.53, "resistivity_times_mean_free_path_along_best_axis_1e-16_ohm_m2": 16.6, "resistivity_times_mean_free_path_along_worst_axis_1e-16_ohm_m2": 22.2, "spin_polarisation_of_current_percent": -48}, "structure": {"cell": {"a": 5.231, "c": 12.339}, "sites": [["Ti", "6c", 0, 0, 0.3807], ["Ag", "3a", 0, 0, 0], ["Al", "9d", 0.5, 0, 0.5]], "relaxed_in": "r²SCAN", "starting_structure": "a guess, made by putting other elements into a known structure and scaling its cell"}, "ground_state": {"method": "r²SCAN", "program": "dft", "energy_above_hull_meV_per_atom": 63, "magnetic_order": "ferromagnetic"}, "notes_on_the_results": {"notes": ["The plasma frequency is 3.08 eV in the ab plane and 3.53 along c, with a root mean square of 3.24.", "The resistivity times λ is 22.2 × 10⁻¹⁶ Ω m² in the ab plane and 16.6 along c, with a harmonic mean of 19.9.", "The mean plasma frequency is 1.65 eV for the majority spin and 2.78 eV for the minority spin, which add in squares. In these sums the two spins have 0.10 and 0.29 states per eV and atom, with root-mean-square velocities of 4.10 and 4.08 × 10⁵ m/s. With one relaxation time, the current's spin polarisation is 48%, in favour of the minority spin."]}, "run_times": {"this_property": ["r²SCAN single point with band energies, 8 runs (6 atoms, 1,024 k-points, spin-polarised): from 8 s (bands at 85 k-points) to 18 s (bands at 826 k-points) on 16 vCPUs (AMD EPYC), summing to 1.9 min.", "BoltzTraP2, band interpolation and Boltzmann transport, 4 runs (6 atoms): from 6 s (7 bands, 85 irreducible k-points) to 23 s (8 bands, 1,652 irreducible k-points) on 4 vCPUs (AMD EPYC), summing to 45 s.", "Together these used 33 vCPU-minutes."]}}